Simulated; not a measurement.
{"series": "Light impurities in Ta₄N₅, at N vacancies", "what_changes": "the guest", "about": "These values are gathered from the members' own records, and the series may have further members that aren't given here. A pair of members is compared in the methods that have both. The methods disagree on it if two put it in opposite orders, each by more than any stated margin, and it's otherwise too close to tell if one is within that margin. Signs are counted likewise. A percentage is null where the mean size is within the margin. Agreement between methods doesn't show that they're right.", "quantities": [{"quantity": "the static solution energy from the guest's element, with the removed atom going to its own pure element, in eV", "methods_and_checks": ["Calculated in VASP, in an ideal crystal, at r²SCAN's structures, which began from learned potentials' searches. The other methods are single points. We found no sound measurement for this sort of guest and host, so these values are unchecked."], "members": [{"member": "H", "note": "The guest's element is taken as H₂ gas. N has 2 kinds of site, and its lowest vacancy found is on the Wyckoff site 8h with or without the guest.", "r²SCAN": 2.56, "r²SCAN+rVV10": 2.71, "PBEsol": 2.66, "RPBE": 2.18}, {"member": "He", "note": "The guest's element is taken as He gas. N has 2 kinds of site, and its lowest vacancy found is on the Wyckoff site 8h with or without the guest. The guest is hardly bound, or repelled, at the places tried near that vacancy, and one further off may bind it more.", "r²SCAN": 3.81, "r²SCAN+rVV10": 3.94, "PBEsol": 3.84, "RPBE": 3.35}, {"member": "B", "note": "The guest's element is taken as α-rhombohedral B. N has 2 kinds of site, and its lowest vacancy found is on the Wyckoff site 8h with or without the guest.", "r²SCAN": 1.95, "r²SCAN+rVV10": 2.13, "PBEsol": 2.55, "RPBE": 1.58}, {"member": "C", "note": "The guest's element is taken as diamond, which is not its standard state. N has 2 kinds of site, and its lowest vacancy found is on the Wyckoff site 8h with or without the guest.", "r²SCAN": 1.23, "r²SCAN+rVV10": 1.4, "PBEsol": 1.75, "RPBE": 0.86}, {"member": "O", "note": "The guest's element is taken as O₂ gas. N has 2 kinds of site, and its lowest vacancy found is on the Wyckoff site 8h with or without the guest.", "r²SCAN": -1.46, "r²SCAN+rVV10": -1.41, "PBEsol": -1.18, "RPBE": -1.32}, {"member": "F", "note": "The guest's element is taken as F₂ gas. N has 2 kinds of site, and its lowest vacancy found is on the Wyckoff site 8h alone, and on the site 2b with the guest, so the binding energy includes that move.", "r²SCAN": -0.33, "r²SCAN+rVV10": -0.16, "PBEsol": 0.24, "RPBE": -0.28}, {"member": "P", "note": "The guest's element is taken as P₂ gas, which is not its standard state. N has 2 kinds of site, and its lowest vacancy found is on the Wyckoff site 8h with or without the guest.", "r²SCAN": 2.44, "r²SCAN+rVV10": 2.4, "PBEsol": 2.43, "RPBE": 2.21}, {"member": "S", "note": "The guest's element is taken as S₂ gas, which is not its standard state. This crystal has empty places, and in the lowest interstitial at least one of its atoms has left its own site, which may take a high barrier. By the quicker settings, the guest in the undisturbed crystal lies about 0.6 eV higher, and would have a higher solution energy, a stronger binding to vacancies and perhaps a lower barrier, by up to that much. N has 2 kinds of site, and its lowest vacancy found is on the Wyckoff site 8h alone, and on the site 2b with the guest, so the binding energy includes that move. Its own record lists a doubt.", "r²SCAN": 2.11, "r²SCAN+rVV10": 2.12, "PBEsol": 2.27, "RPBE": 2.07}, {"member": "Cl", "note": "The guest's element is taken as Cl₂ gas. This crystal has empty places, and in the lowest interstitial at least one of its atoms has left its own site, which may take a high barrier. By the quicker settings, the guest in the undisturbed crystal lies about 0.8 eV higher, and would have a higher solution energy, a stronger binding to vacancies and perhaps a lower barrier, by up to that much. N has 2 kinds of site, and its lowest vacancy found is on the Wyckoff site 8h alone, and on the site 2b with the guest, so the binding energy includes that move. Its own record lists a doubt.", "r²SCAN": 3.19, "r²SCAN+rVV10": 3.22, "PBEsol": 3.5, "RPBE": 3.24}, {"member": "Ar", "note": "The guest's element is taken as Ar gas. N has 2 kinds of site, and its lowest vacancy found is on the Wyckoff site 8h alone, and on the site 2b with the guest, so the binding energy includes that move.", "r²SCAN": 9.11, "r²SCAN+rVV10": 9.17, "PBEsol": 9.08, "RPBE": 8.92}, {"member": "Br", "note": "The guest's element is taken as Br₂ gas, which is not its standard state. This crystal has empty places, and in the lowest interstitial at least one of its atoms has left its own site, which may take a high barrier. By the quicker settings, the guest in the undisturbed crystal lies about 1.3 eV higher, and would have a higher solution energy, a stronger binding to vacancies and perhaps a lower barrier, by up to that much. N has 2 kinds of site, and its lowest vacancy found is on the Wyckoff site 8h alone, and on the site 2b with the guest, so the binding energy includes that move. Its own record lists a doubt.", "r²SCAN": 4.95, "r²SCAN+rVV10": 4.95, "PBEsol": 5.09, "RPBE": 4.91}, {"member": "I", "note": "The guest's element is taken as I₂ gas, which is not its standard state. This crystal has empty places, and in the lowest interstitial at least one of its atoms has left its own site, which may take a high barrier. The values assume that such an atom stays near, though it may go off altogether and leave the guest with a vacancy. N has 2 kinds of site, and its lowest vacancy found is on the Wyckoff site 8h alone, and on the site 2b with the guest, so the binding energy includes that move. That vacancy isn't a plain one: with the guest a host atom leaves its site. Its own record lists a doubt.", "r²SCAN": 7.68, "r²SCAN+rVV10": 7.59, "PBEsol": 7.61, "RPBE": 7.44}], "agreement": {"margin": 0.03, "all methods": {"on_each_member's_sign": {"agree": 11, "disagree": 1}, "on_each_pair's_order": {"agree": 63, "disagree": 2, "too_close_to_tell": 1}}, "r²SCAN+rVV10 against r²SCAN": {"on_each_member's_sign": {"agree": 12, "disagree": 0}, "on_each_pair's_order": {"agree": 65, "disagree": 0, "too_close_to_tell": 1}, "mean_difference": 0.0683, "mean_absolute_difference_as_percent_of_the_mean_size": 2.6, "mean_absolute_difference_in_changes_between_members_as_percent_of_their_mean_size": 3.1}, "PBEsol against r²SCAN": {"on_each_member's_sign": {"agree": 11, "disagree": 1}, "on_each_pair's_order": {"agree": 64, "disagree": 2}, "mean_difference": 0.217, "mean_absolute_difference_as_percent_of_the_mean_size": 6.9, "mean_absolute_difference_in_changes_between_members_as_percent_of_their_mean_size": 8.1}, "RPBE against r²SCAN": {"on_each_member's_sign": {"agree": 12, "disagree": 0}, "on_each_pair's_order": {"agree": 65, "disagree": 0, "too_close_to_tell": 1}, "mean_difference": -0.173, "mean_absolute_difference_as_percent_of_the_mean_size": 6.3, "mean_absolute_difference_in_changes_between_members_as_percent_of_their_mean_size": 6.9}}}, {"quantity": "the static binding energy of an interstitial guest to the vacancy, positive where they attract, in eV", "methods_and_checks": ["Calculated in VASP, in an ideal crystal, at r²SCAN's structures, which began from learned potentials' searches. The other methods are single points. We found no sound measurement for this sort of guest and host, so these values are unchecked."], "members": [{"member": "H", "note": "N has 2 kinds of site, and its lowest vacancy found is on the Wyckoff site 8h with or without the guest.", "r²SCAN": 1.41, "r²SCAN+rVV10": 1.44, "PBEsol": 1.34, "RPBE": 1.29}, {"member": "He", "note": "N has 2 kinds of site, and its lowest vacancy found is on the Wyckoff site 8h with or without the guest. The guest is hardly bound, or repelled, at the places tried near that vacancy, and one further off may bind it more.", "r²SCAN": 0.07, "r²SCAN+rVV10": 0.09, "PBEsol": 0.24, "RPBE": 0.18}, {"member": "B", "note": "N has 2 kinds of site, and its lowest vacancy found is on the Wyckoff site 8h with or without the guest.", "r²SCAN": 3.75, "r²SCAN+rVV10": 3.74, "PBEsol": 3.17, "RPBE": 3.52}, {"member": "C", "note": "N has 2 kinds of site, and its lowest vacancy found is on the Wyckoff site 8h with or without the guest.", "r²SCAN": 4.56, "r²SCAN+rVV10": 4.57, "PBEsol": 4.58, "RPBE": 4.45}, {"member": "O", "note": "N has 2 kinds of site, and its lowest vacancy found is on the Wyckoff site 8h with or without the guest.", "r²SCAN": 4.81, "r²SCAN+rVV10": 4.86, "PBEsol": 5.19, "RPBE": 4.73}, {"member": "F", "note": "N has 2 kinds of site, and its lowest vacancy found is on the Wyckoff site 8h alone, and on the site 2b with the guest, so the binding energy includes that move.", "r²SCAN": 3.09, "r²SCAN+rVV10": 3.0, "PBEsol": 3.27, "RPBE": 3.2}, {"member": "P", "note": "N has 2 kinds of site, and its lowest vacancy found is on the Wyckoff site 8h with or without the guest.", "r²SCAN": 3.71, "r²SCAN+rVV10": 3.68, "PBEsol": 3.57, "RPBE": 3.61}, {"member": "S", "note": "This crystal has empty places, and in the lowest interstitial at least one of its atoms has left its own site, which may take a high barrier. By the quicker settings, the guest in the undisturbed crystal lies about 0.6 eV higher, and would have a higher solution energy, a stronger binding to vacancies and perhaps a lower barrier, by up to that much. N has 2 kinds of site, and its lowest vacancy found is on the Wyckoff site 8h alone, and on the site 2b with the guest, so the binding energy includes that move. Its own record lists a doubt.", "r²SCAN": 4.09, "r²SCAN+rVV10": 3.98, "PBEsol": 3.9, "RPBE": 3.94}, {"member": "Cl", "note": "This crystal has empty places, and in the lowest interstitial at least one of its atoms has left its own site, which may take a high barrier. By the quicker settings, the guest in the undisturbed crystal lies about 0.8 eV higher, and would have a higher solution energy, a stronger binding to vacancies and perhaps a lower barrier, by up to that much. N has 2 kinds of site, and its lowest vacancy found is on the Wyckoff site 8h alone, and on the site 2b with the guest, so the binding energy includes that move. Its own record lists a doubt.", "r²SCAN": 4.36, "r²SCAN+rVV10": 4.23, "PBEsol": 4.21, "RPBE": 4.29}, {"member": "Ar", "note": "N has 2 kinds of site, and its lowest vacancy found is on the Wyckoff site 8h alone, and on the site 2b with the guest, so the binding energy includes that move.", "r²SCAN": 1.65, "r²SCAN+rVV10": 1.55, "PBEsol": 1.72, "RPBE": 1.62}, {"member": "Br", "note": "This crystal has empty places, and in the lowest interstitial at least one of its atoms has left its own site, which may take a high barrier. By the quicker settings, the guest in the undisturbed crystal lies about 1.3 eV higher, and would have a higher solution energy, a stronger binding to vacancies and perhaps a lower barrier, by up to that much. N has 2 kinds of site, and its lowest vacancy found is on the Wyckoff site 8h alone, and on the site 2b with the guest, so the binding energy includes that move. Its own record lists a doubt.", "r²SCAN": 4.31, "r²SCAN+rVV10": 4.2, "PBEsol": 4.12, "RPBE": 4.18}, {"member": "I", "note": "This crystal has empty places, and in the lowest interstitial at least one of its atoms has left its own site, which may take a high barrier. The values assume that such an atom stays near, though it may go off altogether and leave the guest with a vacancy. N has 2 kinds of site, and its lowest vacancy found is on the Wyckoff site 8h alone, and on the site 2b with the guest, so the binding energy includes that move. That vacancy isn't a plain one: with the guest a host atom leaves its site. Its own record lists a doubt.", "r²SCAN": 4.37, "r²SCAN+rVV10": 4.31, "PBEsol": 4.07, "RPBE": 4.12}], "agreement": {"margin": 0.03, "all methods": {"on_each_member's_sign": {"agree": 12, "disagree": 0}, "on_each_pair's_order": {"agree": 61, "disagree": 4, "too_close_to_tell": 1}}, "r²SCAN+rVV10 against r²SCAN": {"on_each_member's_sign": {"agree": 12, "disagree": 0}, "on_each_pair's_order": {"agree": 64, "disagree": 0, "too_close_to_tell": 2}, "mean_difference": -0.0442, "mean_absolute_difference_as_percent_of_the_mean_size": 1.9, "mean_absolute_difference_in_changes_between_members_as_percent_of_their_mean_size": 4.6}, "PBEsol against r²SCAN": {"on_each_member's_sign": {"agree": 12, "disagree": 0}, "on_each_pair's_order": {"agree": 62, "disagree": 3, "too_close_to_tell": 1}, "mean_difference": -0.0667, "mean_absolute_difference_as_percent_of_the_mean_size": 6.1, "mean_absolute_difference_in_changes_between_members_as_percent_of_their_mean_size": 17.8}, "RPBE against r²SCAN": {"on_each_member's_sign": {"agree": 12, "disagree": 0}, "on_each_pair's_order": {"agree": 63, "disagree": 2, "too_close_to_tell": 1}, "mean_difference": -0.0875, "mean_absolute_difference_as_percent_of_the_mean_size": 3.7, "mean_absolute_difference_in_changes_between_members_as_percent_of_their_mean_size": 7.7}}}]}